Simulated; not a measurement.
{"series": "The (110) films of Nb (bcc), with O on the upper face", "what_changes": "the thickness", "about": "These values are gathered from the members' own records, and the series may have further members that aren't given here. A pair of members is compared in the methods that have both. The methods disagree on it if two put it in opposite orders, each by more than any stated margin, and it's otherwise too close to tell if one is within that margin. Signs are counted likewise. A percentage is null where the mean size is within the margin. Agreement between methods doesn't show that they're right.", "quantities": [{"quantity": "the ballistic conductance per area along [1-1-1], in 1/(fΩ m²)", "methods_and_checks": ["Plane-wave DFT in VASP, for perfect, free-standing cuts through the crystal, relaxed in r²SCAN, and scaled to each other method's lattice. The cover has one atom in every 2 repeats of the bare film, or 6.4 per nm². It's perfectly ordered, so it changes the bands but scatters nothing. Its atoms lie 3.3 Å apart, in rows that are 4.7 Å apart and run at 55° to [1-1-1] and 0° to [001]. Sizes are nominal. The ballistic conductance counts the open channels at 300 K, and isn't a resistivity. It hasn't been checked against measurements."], "members": [{"member": "0.70 nm, of Nb6O", "r²SCAN": 0.934, "PBEsol": 0.996, "RPBE": 0.927}, {"member": "1.17 nm, of Nb10O", "r²SCAN": 1.07, "PBEsol": 1.07, "RPBE": 1.04}], "agreement": {"margin": 0.06, "all methods": {"on_each_member's_sign": {"agree": 2, "disagree": 0}, "on_each_pair's_order": {"agree": 1, "disagree": 0}}, "PBEsol against r²SCAN": {"on_each_member's_sign": {"agree": 2, "disagree": 0}, "on_each_pair's_order": {"agree": 1, "disagree": 0}, "mean_difference": 0.031, "mean_absolute_difference_as_percent_of_the_mean_size": 3.1, "mean_absolute_difference_in_changes_between_members_as_percent_of_their_mean_size": 45.6}, "RPBE against r²SCAN": {"on_each_member's_sign": {"agree": 2, "disagree": 0}, "on_each_pair's_order": {"agree": 1, "disagree": 0}, "mean_difference": -0.0185, "mean_absolute_difference_as_percent_of_the_mean_size": 1.8, "mean_absolute_difference_in_changes_between_members_as_percent_of_their_mean_size": 16.9}}}, {"quantity": "the ballistic conductance per area along [001], in 1/(fΩ m²)", "methods_and_checks": ["Plane-wave DFT in VASP, for perfect, free-standing cuts through the crystal, relaxed in r²SCAN, and scaled to each other method's lattice. The cover has one atom in every 2 repeats of the bare film, or 6.4 per nm². It's perfectly ordered, so it changes the bands but scatters nothing. Its atoms lie 3.3 Å apart, in rows that are 4.7 Å apart and run at 55° to [1-1-1] and 0° to [001]. Sizes are nominal. The ballistic conductance counts the open channels at 300 K, and isn't a resistivity. It hasn't been checked against measurements."], "members": [{"member": "0.70 nm, of Nb6O", "r²SCAN": 1.27, "PBEsol": 1.31, "RPBE": 1.23}, {"member": "1.17 nm, of Nb10O", "r²SCAN": 1.31, "PBEsol": 1.33, "RPBE": 1.29}], "agreement": {"margin": 0.06, "all methods": {"on_each_member's_sign": {"agree": 2, "disagree": 0}, "on_each_pair's_order": {"agree": 0, "disagree": 0, "too_close_to_tell": 1}}, "PBEsol against r²SCAN": {"on_each_member's_sign": {"agree": 2, "disagree": 0}, "on_each_pair's_order": {"agree": 0, "disagree": 0, "too_close_to_tell": 1}, "mean_difference": 0.03, "mean_absolute_difference_as_percent_of_the_mean_size": 2.3, "mean_absolute_difference_in_changes_between_members_as_percent_of_their_mean_size": null}, "RPBE against r²SCAN": {"on_each_member's_sign": {"agree": 2, "disagree": 0}, "on_each_pair's_order": {"agree": 0, "disagree": 0, "too_close_to_tell": 1}, "mean_difference": -0.03, "mean_absolute_difference_as_percent_of_the_mean_size": 2.3, "mean_absolute_difference_in_changes_between_members_as_percent_of_their_mean_size": null}}}, {"quantity": "the adsorption energy over half a molecule, in eV", "methods_and_checks": ["Plane-wave DFT in VASP, for perfect, free-standing cuts through the crystal, relaxed in r²SCAN, and scaled to each other method's lattice. The cover has one atom in every 2 repeats of the bare film, or 6.4 per nm². It's perfectly ordered, so it changes the bands but scatters nothing. Its atoms lie 3.3 Å apart, in rows that are 4.7 Å apart and run at 55° to [1-1-1] and 0° to [001]. Sizes are nominal. The ballistic conductance counts the open channels at 300 K, and isn't a resistivity. It hasn't been checked against measurements."], "members": [{"member": "0.70 nm, of Nb6O", "r²SCAN": -4.71, "PBEsol": -4.59, "RPBE": -4.19}, {"member": "1.17 nm, of Nb10O", "r²SCAN": -4.66, "PBEsol": -4.52, "RPBE": -4.12}], "agreement": {"margin": 0.03, "all methods": {"on_each_member's_sign": {"agree": 2, "disagree": 0}, "on_each_pair's_order": {"agree": 1, "disagree": 0}}, "PBEsol against r²SCAN": {"on_each_member's_sign": {"agree": 2, "disagree": 0}, "on_each_pair's_order": {"agree": 1, "disagree": 0}, "mean_difference": 0.13, "mean_absolute_difference_as_percent_of_the_mean_size": 2.8, "mean_absolute_difference_in_changes_between_members_as_percent_of_their_mean_size": 40.0}, "RPBE against r²SCAN": {"on_each_member's_sign": {"agree": 2, "disagree": 0}, "on_each_pair's_order": {"agree": 1, "disagree": 0}, "mean_difference": 0.53, "mean_absolute_difference_as_percent_of_the_mean_size": 11.3, "mean_absolute_difference_in_changes_between_members_as_percent_of_their_mean_size": 40.0}}}]}